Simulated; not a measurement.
{"reaction": "Ru(EtCp)(dmpd) + SiH4 → Ru(EtCp)(SiH3) + Hdmpd", "what": "Silylation in the gas: the SiH3 of SiH4 takes the place of dmpd on Ru, and that leaves with its H.", "abbreviations": {"dmpd": "2,4-dimethylpentadienyl, C7H11", "Hdmpd": "2,4-dimethyl-1,3-pentadiene, C7H12", "EtCp": "ethylcyclopentadienyl, C7H9"}, "about": "One reaction of two uncharged molecules in the gas. The first is a precursor for atomic layer or chemical vapour deposition, a fragment of one or the product of its earlier exchanges, and the other a co-reactant, etchant, by-product or radical that it may meet. Such reactions run where doses overlap, and are only analogues of those on a surface. The reaction was listed by rule, so the same pair may react faster in another way, and its molecules may never have been made. Each is taken as a monomer, though some, such as BH3 and many of Al's, dimerise. Formulas show which atoms are joined, and no multiple bonds.", "method": {"program": "PySCF 2.15.1, in Gaussian basis sets with density fitting. Elements beyond Kr have scalar-relativistic core potentials, and lighter ones no relativity.", "search": "The learned potential OrbMol-v2 searched each molecule's shapes, conformers and spins. It sought the path from random guesses with the bonds half made, and by drawing the free molecules together, and followed each saddle down on both sides. Isomers of one complex are taken to interconvert freely.", "structures": "The lowest few forms of each molecule and the lowest path's saddles were relaxed in ωB97X-D3(BJ), in def2-TZVP with def2-SVP on C and H. So were that path's intermediates, and the reactants' complex and the deepest one where the potential binds them by over 34 kJ/mol, in one whole spin. That functional also gave the harmonic vibrations (by finite differences), the dipoles, the Mayer bond orders and the Hirshfeld charges, whose free atoms are spherical, spin-restricted Hartree–Fock ones.", "energies": "Single points on those structures in def2-TZVPD, with no counterpoise correction. ωB97M-V is the main method, and each molecule has the spin that is lowest in it. Open shells are unrestricted, and so is a singlet saddle, pair's complex or molecule with a partly filled d shell, where ωB97X-D3(BJ) finds that lower. Those states were tested for stability only in that functional, from which the others start. The d⁰ molecules of Cr, Ru and Os were tested too, unless a doubt says otherwise, but are taken as open shells only where all four functionals prefer that by 8 kJ/mol or more, since exact exchange favours it. Other singlet molecules are restricted and untested. r²SCAN has no exact exchange, and usually puts barriers too low. Spin–orbit coupling is left out, but for the levels of free O, OH and halogen atoms, which are from separate first-order PBE0 runs in our DFT code.", "thermal_terms": "Ideal gases at 1 bar, of rigid rotors with unscaled harmonic vibrations, each in one conformer. The entropy of modes under about 100 cm⁻¹ is damped by Grimme's formula. All the methods share these terms.", "rates": "Transition-state theory from the free reactants over each saddle, with Eckart's tunnelling. That is in series with their meeting, as hard spheres 5 Å across, and with the products' parting, by detailed balance with such a meeting (or for a single product, with its falling apart at kT/h). They're forward rates, in the limit of high pressure, with any complex in a steady state. An error of 10 kJ/mol changes one eightfold at 300 °C. The shared entropies' error can be tenfold too, and isn't in the spread."}, "known_errors": ["Against measurements on small molecules, ωB97M-V missed three of our five marks. Its reaction enthalpies are off by 7 kJ/mol on average (8%) in 27 cases with no transition metal, which passed, and by 20 (24%) in 14 with one, which missed. Its 16 rates of abstraction are off threefold on average, which passed. Its 12 other rates are off twentyfold, and their changes between like cases by 106%, which missed. The worst are its only two of transition metals: Ti(NMe2)4 with NH3 is ten million times too slow, for no known reason, and Fe(CO)4 with H2, which changes spin, 20,000 times too fast. Its 20 activation energies are off by 7 kJ/mol (42%), which missed. In that order CCSD(T), which lacks that Ti case, is off by 6%, 16%, elevenfold, eightfold and 21%. Four more cases have no calculated rate. Nearly all the rates are of silanes and germanes, and none is of Mo, W, Ru, Rh or Ir, nor of an exchange between centres, a silylation, an addition to an oxo or a transfer of O.", "In 47 random cases with a rate, most of them small, a separate search from other random starts gave one over ten times higher in 1 (2%), by 300,000 times, and over ten times lower in 2.", "DFT refines only the potential's lowest saddle for a stage, unless that fails. "], "molecules": {"Ru(EtCp)(dmpd)": {"spin": "singlet", "reacting_bonds": ["Ru–C 2.13 Å, order 0.51; summed over that group's 5 donor atoms, 2.96"], "charges_e": ["Ru +0.34"], "dipole_D": 1.03, "symmetry_number": 1}, "SiH4": {"spin": "singlet", "reacting_bonds": ["H–Si 1.48 Å, order 0.96"], "dipole_D": 0.0, "symmetry_number": 12}, "Ru(EtCp)(SiH3)": {"spin": "singlet", "reacting_bonds": ["Ru–Si 2.24 Å, order 1.09"], "charges_e": ["Ru +0.20"], "dipole_D": 1.65, "symmetry_number": 1}, "Hdmpd": {"spin": "singlet", "reacting_bonds": ["H–C 1.10 Å, order 0.96"], "dipole_D": 0.53, "symmetry_number": 1}}, "reaction_enthalpy_at_298_K_kJ_mol": {"ωB97M-V": 215.0, "PW6B95-D3(BJ)": 209.6, "PBE0-D3(BJ)": 210.0, "r²SCAN-D4": 213.0, "range": "5.4 kJ/mol, 3% of their mean size", "signs": "agree"}, "of_which_zero_point_kJ_mol": -2.1, "reaction_entropy_at_298_K_J_mol_K": 87.2, "ωB97M-V_reaction_free_energy_at_1_bar_kJ_mol": {"100 °C": 182.6, "200 °C": 174.1, "300 °C": 165.6, "400 °C": 157.2}, "paths": [{"whole_spin": "singlet", "tries": 137, "path": "The lowest found. A lower one may exist.", "stages": [{"saddle_between": "the reactants' complex and the products' complex, by descents on the potential, whose saddle is like this one", "imaginary_mode_cm-1": "702i", "enthalpy_over_the_free_reactants_at_298_K_kJ_mol": {"ωB97M-V": 28.7, "PW6B95-D3(BJ)": 30.7, "PBE0-D3(BJ)": 17.9, "r²SCAN-D4": 21.0, "range": "12.8 kJ/mol, 52% of their mean size", "signs": "agree"}, "of_which_zero_point_kJ_mol": 3.6, "entropy_at_298_K_J_mol_K": -149.2, "parting": ["Ru–C 2.07 Å, order 0.58; summed over that group's 5 donor atoms, 1.82", "H–Si 2.29 Å, order 0.10"], "forming": ["Ru–Si 2.35 Å, order 0.90", "H–C 1.56 Å, order 0.35"], "other_bonds_between_the_two": ["Ru–H 1.61 Å, order 0.53", "C–Si 3.02 Å, order 0.14"], "charge_on_the_first_reactants_atoms_e": 0.2, "structure_Å": "Ru 0.00 0.00 0.00; C 2.14 -0.10 -0.45; H 2.52 0.42 -1.34; H 2.60 -1.08 -0.29; C 1.82 0.72 0.69; C 2.09 2.20 0.68; H 1.98 2.64 -0.32; H 3.13 2.39 1.01; H 1.43 2.73 1.38; C 1.21 0.04 1.81; H 0.76 0.74 2.53; C 1.82 -1.12 2.53; C 3.08 -1.53 2.34; H 3.49 -2.37 2.91; H 3.75 -1.04 1.62; C 0.95 -1.76 3.59; H 0.62 -0.99 4.31; H 1.50 -2.53 4.14; H 0.05 -2.21 3.16; C -2.48 0.13 2.97; H -3.34 -0.44 2.57; H -1.61 -0.55 2.96; H -2.71 0.39 4.01; C -2.20 1.38 2.14; H -3.09 2.03 2.14; H -1.39 1.96 2.60; C -1.82 1.10 0.71; C -1.08 1.97 -0.14; H -0.65 2.93 0.16; C -0.98 1.39 -1.44; H -0.49 1.82 -2.31; C -1.67 0.14 -1.40; H -1.80 -0.55 -2.23; C -2.20 -0.04 -0.08; H -2.81 -0.87 0.26; Si -0.26 -2.31 0.34; H -0.94 -2.95 -0.83; H -1.15 -2.68 1.48; H 0.90 -0.87 -1.01; H 1.00 -3.09 0.54"}], "lowest_complexes_found": [{"what": "the products' complex", "enthalpy_over_the_free_reactants_at_298_K_kJ_mol": {"ωB97M-V": -69.9, "PW6B95-D3(BJ)": -67.4, "PBE0-D3(BJ)": -76.7, "r²SCAN-D4": -67.7, "range": "9.3 kJ/mol, 13% of their mean size", "signs": "agree"}, "entropy_at_298_K_J_mol_K": -163.3, "parting": ["Ru–C 2.11 Å, order 0.55; summed over that group's 5 donor atoms, 2.37", "H–Si 2.81 Å, order 0.00"], "forming": ["Ru–Si 2.35 Å, order 0.82", "H–C 1.10 Å, order 0.96"], "other_bonds_between_the_two": ["C–Si 2.92 Å, order 0.13", "C–Si 2.89 Å, order 0.12", "C–Si 2.83 Å, order 0.14"], "charge_on_the_first_reactants_atoms_e": 0.14}]}], "rates": {"°C": [100, 200, 300, 400], "log10_rate_constant_cm3_per_molecule_and_s": {"ωB97M-V": [-35.1, -28.7, -24.6, -21.6], "PW6B95-D3(BJ)": [-34.4, -28.2, -24.1, -21.2], "PBE0-D3(BJ)": [-34.4, -28.2, -24.1, -21.3], "r²SCAN-D4": [-34.9, -28.5, -24.4, -21.5], "range": [0.7, 0.5, 0.5, 0.4]}, "ωB97M-V_log10_chance_per_collision": [-25.8, -19.4, -15.3, -12.4], "ωB97M-V_limited_at_300_°C_by": "the products' parting, so this is only a ceiling, and the need to line up can make the real rate far lower", "ωB97M-V_tunnelling_factor_at_the_highest_saddle": [1.0, 1.0, 1.0, 1.0]}, "notes_on_the_results": {"doubts": ["In the product an atom bridges the metal and a Si (Si–H 1.82 Å, order 0.48), which its formula doesn't show."]}, "run_times": ["search over shapes, conformers and spins, with the learned potential OrbMol-v2 (35 atoms): 311 s on 16 vCPUs (AMD EPYC).", "ωB97X-D3(BJ) relaxations and vibrations, and single points in four functionals, in PySCF (35 atoms): 7,988 s on 16 vCPUs (AMD EPYC).", "search over shapes, conformers and spins, with the learned potential OrbMol-v2, 3 runs (5 to 21 atoms): 13 to 120 s each on 4 vCPUs (AMD EPYC, Intel Xeon).", "ωB97X-D3(BJ) relaxations and vibrations, and single points in four functionals, in PySCF (5 atoms): 24 s on 4 vCPUs (AMD EPYC).", "ωB97X-D3(BJ) relaxations and vibrations, and single points in four functionals, in PySCF, 2 runs (19 to 21 atoms): 554 to 2,670 s each on 8 vCPUs (AMD EPYC).", "search for a reaction's path, with the learned potential OrbMol-v2 (40 atoms): 3,675 s on 16 vCPUs (AMD EPYC).", "ωB97X-D3(BJ) saddle search and vibrations, and single points in four functionals, in PySCF (40 atoms): 8,276 s on 16 vCPUs (AMD EPYC).", "ωB97X-D3(BJ) relaxation of a complex, its vibrations, and single points in four functionals, in PySCF (40 atoms): 9,990 s on 16 vCPUs (AMD EPYC)."]}